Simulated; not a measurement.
{"formula": "CsRuP4O12", "space_group": "P2_1", "property": "magnetic ground state among collinear orders", "method": {"name": "r²SCAN", "program": "dft", "known_error": "On insulators without a U in our tests, it told rightly whether a magnet has a net moment or is an antiferromagnet in 124 of 135, missed measured ordered moments by 0.4 μB on average, and gave an order to 9 of 22 that really have none. Its competing phases and elements may have used any of our builds. Put on one zero, their energies agreed within 0.13 meV per atom in nine of ten, but about one magnetic run in fifty ended in another state."}, "notes": ["The moments are spins alone, and a site's is that within a sphere whose radius is about 0.4 of its atom's shortest bond. That holds only a third to three quarters of a 4d or 5d ion's spin.", "A label such as O1 counts that element's sites, in the structure's order."], "caution": "Some of these results are doubtful; see the notes after them.", "values": {"magnetic_order": "ferromagnetic", "kind_of_order_is_decided_in_this_method": false, "net_moment_μB_per_formula_unit": 1.0, "magnetisation_T": 0.045, "site_moments_μB": {"Ru": 0.63, "O1": 0.03, "O2": 0.03}, "list_of_orders": [{"order": "spins opposed in none of the Ru–Ru pairs at 5.20 Å, none at 6.71 Å and all at 7.60 Å", "energy_meV_per_magnetic_atom": 0.0}, {"order": "parallel spins", "energy_meV_per_magnetic_atom": 0}, {"order": "spins opposed in none of the Ru–Ru pairs at 5.20 Å, half at 6.71 Å and all at 7.60 Å", "energy_meV_per_magnetic_atom": 0.0}, {"order": "spins opposed in none of the Ru–Ru pairs at 5.20 Å, all at 6.71 Å and all at 7.60 Å", "energy_meV_per_magnetic_atom": 0.0}, {"order": "spins opposed in all of the Ru–Ru pairs at 5.20 Å, all at 6.71 Å and none at 7.60 Å", "energy_meV_per_magnetic_atom": 0.4}]}, "structure": {"cell": {"a": 5.197, "b": 13.422, "c": 7.597, "beta": 101.1}, "sites": [["Cs", "2a", 0.0804, 0.0026, 0.3323], ["Ru", "2a", 0.0066, 0.2683, 0.0131], ["P", "2a", 0.2886, 0.6831, 0.3543], ["P", "2a", 0.3807, 0.3207, 0.4001], ["P", "2a", 0.4753, 0.1325, 0.9448], ["P", "2a", 0.4651, 0.9044, 0.9277], ["O", "2a", 0.1404, 0.2771, 0.2808], ["O", "2a", 0.1306, 0.7679, 0.2537], ["O", "2a", 0.1606, 0.5886, 0.3798], ["O", "2a", 0.1954, 0.8977, 0.9721], ["O", "2a", 0.2085, 0.1398, 0.994], ["O", "2a", 0.3042, 0.6829, 0.9313], ["O", "2a", 0.32, 0.3479, 0.9562], ["O", "2a", 0.3566, 0.3822, 0.5549], ["O", "2a", 0.433, 0.7255, 0.543], ["O", "2a", 0.4459, 0.8809, 0.7219], ["O", "2a", 0.4492, 0.5178, 0.0524], ["O", "2a", 0.4602, 0.1643, 0.743]], "relaxed_in": "r²SCAN", "starting_structure": "a guess, made by putting other elements into another crystal's structure, and relaxing or resizing it with learned potentials"}, "ground_state": {"method": "r²SCAN", "program": "dft", "energy_above_hull_meV_per_atom": 0}, "notes_on_the_results": {"notes": ["By their coarse meshes of k-points, the list's energies can be several meV off.", "The lowest orders that were compared lie within 1 meV per magnetic atom of each other, so in this method the crystal would order only below about 10 K, if at all, unless other pairs of spins couple more strongly.", "The magnetic order is undecided, since the lowest states are too close to rank with confidence. One of them has opposed spins and no net moment, and the values are for another.", "This is the lowest state found from 13 collinear starts. The list's distances and energies, per Ru, are from rougher runs with fewer k-points, on the structure relaxed from parallel spins. In the rougher runs, an opposed order at +0.4 meV per Ru has a gap in r²SCAN that is 0.10 eV wider than parallel spins'. The list leaves out further states, from 0.0 up.", "Without a U, the gap in r²SCAN of a compound with moments on an open d shell can be several times too narrow.", "The ground state leaves out spin–orbit coupling, which is strong on Ru, and can change or remove the moments, and with them the order and any gap."]}}